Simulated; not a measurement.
{"material": "P6₃/mmc MoSe₂(0001) on R-3m Bi₂Te₃(0001)", "family": "junctions of semiconductors and insulators", "design": {"substrate": "Bi2Te3", "film": "MoSe2", "fit": 1}, "method": "One abrupt interface between two stoichiometric slabs in vacuum, at 0 K, with the film strained to the substrate. Indices are on the axes of each space group's standard setting. Each crystal was relaxed beforehand in r²SCAN+rVV10 in VASP. The learned potential PET-MAD ranked its faces and endings, and with D3 chose the arrangement, and but for magnetic metals and some other magnets set the film's thinning and inner displacements and each slab's far face, which DFT holds as they are. r²SCAN+rVV10 in our DFT code (PAW, 480 eV, dipole correction) relaxed up to 6 Å on each side of the interface, and the same atoms of each slab alone, for up to three pairs of endings. The values are those of the pair with the highest work of separation less the cost of its two cuts, which is the potential's less what the bare slabs gain in DFT. Band edges are those of the unstrained bulk crystals in HSE06, plus any spin–orbit shift, lined up by the atoms' potentials in each slab's middle, and followed to the interface along any field there. The spin–orbit shifts of Bi₂Te₃ are HSE06's own, on that build. They're how far the whole zone's edges move, against the mean potential, when the coupling is turned on. The spin–orbit shifts of MoSe₂ are from r²SCAN in VASP.", "check_against_measurements": {"summary": "The valence offsets were compared with published measurements on 103 pairs, whatever face was measured, and the conduction offsets on 40, many of them derived from measured gaps. They were 0.91 and 0.93 eV off (root mean square). Half of the valence offsets were within 0.38 eV, but 19 missed by over 1 eV, and the worst by 3.9 eV. Sorted afterwards, those with a face that is said to be made neutral by a partly filled plane, or with a warning of a field, did no better than predicting no change, and those with a gap of over 6 eV were about 1.2 eV off. The work and the dipole are unchecked. About a fifth of the library was added after this comparison: most of its magnets, ordered alloys and semimetals, every crystal of over 24 atoms, and those with Pr, Nd or a noble gas.", "properties": {"valence offset": {"bar": "missed, with a mean error in a change of 0.92 eV, against a bar of 0.35 and 1.76 for predicting no change", "least_change_taken_as_resolved": "0.95 eV"}, "conduction offset": {"bar": "missed, with a mean error in a change of 0.70 eV, against a bar of 0.35 and 1.42 for predicting no change", "least_change_taken_as_resolved": "0.95 eV"}}}, "known_limit": "Our DFT code often warns that a k-mesh, which is shifted off Γ, lacks the crystal's symmetry. For 107 bulk crystals with that warning, the HSE06 gaps were within 0.1 eV of VASP's. Its effect on the slabs is untested.", "warnings": ["Nothing tests how far the two crystals would react in time, or whether this interface could be grown. Other faces, endings or oxygen contents can give very different values."], "caution": "Some of these results are doubtful; see the notes after them.", "substrate": {"formula": "Bi2Te3", "space_group": "R-3m", "lattice_lengths_A": [4.393, 4.393, 31.582], "face": "(0001)", "cells_in_the_ending": 1, "outer_planes_before_relaxing": "Te, Bi at 1.7 Å", "on_the_relaxed_bare_face": "each element's outermost atom lies at a depth of 0.0 Å for Te and 1.7 Å for Bi", "hse06_gap_eV": 0.08, "r2scan_rvv10_gap_without_spin_orbit_coupling_eV": 0.72, "spin_orbit_coupling_included": true, "bare_ionisation_energy_eV": 5.3, "bare_electron_affinity_eV": 5.21}, "film": {"formula": "MoSe2", "space_group": "P6_3/mmc", "lattice_lengths_A": [3.31, 3.31, 13.126], "face": "(0001)", "cells_in_the_ending": 1, "outer_planes_before_relaxing": "Se, Mo at 1.7 Å", "on_the_relaxed_bare_face": "each element's outermost atom lies at a depth of 0.0 Å for Se and 1.7 Å for Mo", "note": "The lattice lengths are the unstrained crystal's, and the bare levels the strained film's.", "hse06_gap_eV": 1.39, "r2scan_rvv10_gap_without_spin_orbit_coupling_eV": 1.0, "spin_orbit_coupling_included": true, "bare_ionisation_energy_eV": 5.41, "bare_electron_affinity_eV": 4.02}, "fit": "7 cells of MoSe₂(0001) on 4 of Bi₂Te₃(0001), with [1-540] along [1-210], in 66.9 Å² and 144 atoms; the film is strained by +0.3% and +0.3% in the plane and +0.1% along its normal", "values": {"valence_offset_eV": -0.06, "conduction_offset_eV": 1.25, "work_of_separation_J_per_m2": 0.27, "shortest_distance_across_A": 3.65, "interface_dipole_eV": 0.05, "alignment": "between types I and II, as the two valence edges are nearly level"}, "standard_errors": {}, "definitions": {"valence_offset_eV": "The film's valence edge less the substrate's.", "conduction_offset_eV": "The film's conduction edge less the substrate's.", "work_of_separation_J_per_m2": "The energy to part the interface into two relaxed slabs, with the film still strained.", "shortest_distance_across_A": "The shortest distance between an atom of the substrate and one of the film.", "interface_dipole_eV": "How far joining raises the film's levels against the substrate's, from where a common vacuum level puts them."}, "search": ["the learned potential PET-MAD, with D3's dispersion, relaxed 32 placings, and has a work of separation of 0.28 J/m² for this one", "Bi₂Te₃ ends, before relaxing and in one cell of its face, in Te, Bi at 1.7 Å", "MoSe₂ ends, before relaxing and in one cell of its face, in Se, Mo at 1.7 Å"], "other_endings": [], "bonding": "shortest distance across 3.65 Å (Se–Te, the film's atom first); contacts within 1.17 times their covalent radii and 0.7 Å of both atoms' shortest: none", "structure": {"cell_A": [[8.786, 0.0, 0.0], [-4.393, 7.609, 0.0], [0.0, 0.0, 69.12]], "symbols": "Te Bi Te Bi Te Te Bi Te Bi Te Te Bi Te Bi Te Te Bi Te Bi Te Te Bi Te Bi Te Te Bi Te Bi Te Te Bi Te Bi Te Te Bi Te Bi Te Te Bi Te Bi Te Te Bi Te Bi Te Te Bi Te Bi Te Te Bi Te Bi Te Se Mo Se Se Mo Se Se Mo Se Se Mo Se Se Mo Se Se Mo Se Se Mo Se Se Mo Se Se Mo Se Se Mo Se Se Mo Se Se Mo Se Se Mo Se Se Mo Se Se Mo Se Se Mo Se Se Mo Se Se Mo Se Se Mo Se Se Mo Se Se Mo Se Se Mo Se Se Mo Se Se Mo Se Se Mo Se Se Mo Se Se Mo Se Se Mo Se", "substrate_atoms": 60, "positions_from_the_learned_potential_A": [[0.01, 0.0, 7.0], [2.2, 1.27, 8.71], [0.0, 2.54, 10.77], [0.0, 0.0, 12.81], [2.2, 1.27, 14.53], [0.0, 2.54, 17.54], [2.2, 3.8, 19.26], [2.2, 1.27, 21.3], [0.0, 2.54, 23.33], [2.2, 3.8, 25.05], [2.2, 1.27, 28.07], [-0.0, 2.54, 29.78], [4.39, 7.61, 31.83], [2.19, 1.25, 33.88], [0.01, 2.56, 35.58], [-2.19, 3.81, 7.0], [0.01, 5.08, 8.71], [-2.19, 6.34, 10.77], [-2.2, 3.8, 12.81], [-0.0, 5.07, 14.53], [-2.2, 6.34, 17.54], [-0.0, 7.61, 19.26], [-0.0, 5.07, 21.3], [-2.2, 6.34, 23.33], [-0.0, 7.61, 25.05], [0.0, 5.07, 28.07], [-2.2, 6.34, 29.78], [6.58, 3.81, 31.82], [-0.01, 5.07, 33.85], [-2.19, 6.31, 35.57], [4.4, 0.0, 7.0], [6.6, 1.27, 8.71], [4.4, 2.54, 10.77], [4.39, 0.0, 12.81], [6.59, 1.27, 14.53], [4.39, 2.54, 17.54], [6.59, 3.8, 19.26], [6.59, 1.27, 21.3], [4.39, 2.54, 23.33], [6.59, 3.8, 25.05], [6.59, 1.27, 28.07], [4.39, 2.54, 29.78], [4.4, 0.01, 31.83], [6.58, 1.27, 33.88], [4.38, 2.53, 35.6], [2.2, 3.81, 7.0], [4.4, 5.08, 8.71], [2.2, 6.34, 10.77], [2.2, 3.8, 12.81], [4.39, 5.07, 14.53], [2.2, 6.34, 17.54], [4.39, 7.61, 19.26], [4.39, 5.07, 21.3], [2.2, 6.34, 23.33], [4.39, 7.61, 25.05], [4.39, 5.07, 28.07], [2.2, 6.34, 29.78], [2.2, 3.79, 31.83], [4.38, 5.06, 33.88], [2.17, 6.35, 35.58], [4.45, 2.38, 62.12], [5.07, 0.57, 60.47], [4.45, 2.38, 58.82], [5.07, 0.57, 55.53], [4.44, 2.38, 53.88], [5.07, 0.57, 52.22], [4.43, 2.38, 48.97], [5.06, 0.57, 47.31], [4.43, 2.38, 45.65], [5.05, 0.58, 42.4], [4.43, 2.39, 40.75], [5.06, 0.58, 39.1], [1.94, 4.56, 62.12], [2.56, 2.75, 60.47], [1.94, 4.56, 58.82], [2.56, 2.75, 55.53], [1.93, 4.56, 53.88], [2.56, 2.75, 52.22], [1.92, 4.56, 48.97], [2.55, 2.74, 47.31], [1.92, 4.56, 45.65], [2.55, 2.76, 42.4], [1.92, 4.56, 40.75], [2.54, 2.75, 39.1], [1.31, 1.3, 62.12], [-2.46, 7.09, 60.47], [1.31, 1.3, 58.82], [-2.46, 7.09, 55.53], [1.31, 1.3, 53.88], [-2.46, 7.1, 52.22], [1.29, 1.3, 48.97], [-2.47, 7.09, 47.31], [1.29, 1.3, 45.65], [-2.47, 7.1, 42.41], [1.29, 1.31, 40.77], [-2.48, 7.11, 39.12], [-0.57, 6.73, 62.12], [0.05, 4.92, 60.47], [-0.58, 6.73, 58.82], [0.05, 4.92, 55.53], [-0.58, 6.73, 53.88], [0.05, 4.92, 52.22], [-0.59, 6.73, 48.97], [0.04, 4.92, 47.31], [-0.59, 6.73, 45.65], [0.03, 4.93, 42.4], [-0.59, 6.74, 40.75], [0.03, 4.93, 39.1], [-1.2, 3.47, 62.12], [-0.58, 1.66, 60.47], [-1.2, 3.47, 58.82], [-0.58, 1.66, 55.53], [-1.2, 3.47, 53.88], [-0.58, 1.66, 52.22], [-1.22, 3.47, 48.97], [-0.59, 1.66, 47.31], [-1.22, 3.47, 45.65], [-0.6, 1.67, 42.41], [-1.22, 3.48, 40.75], [-0.6, 1.65, 39.12], [6.96, 0.21, 62.12], [3.19, 6.01, 60.47], [6.96, 0.21, 58.82], [3.19, 6.01, 55.53], [6.95, 0.21, 53.88], [3.19, 6.01, 52.22], [6.94, 0.21, 48.97], [3.18, 6.01, 47.31], [6.94, 0.21, 45.65], [3.17, 6.01, 42.41], [6.93, 0.21, 40.76], [3.19, 6.01, 39.12], [5.08, 5.65, 62.12], [5.7, 3.83, 60.47], [5.07, 5.64, 58.82], [5.7, 3.83, 55.53], [5.07, 5.65, 53.88], [5.7, 3.83, 52.22], [5.06, 5.64, 48.97], [5.69, 3.83, 47.31], [5.06, 5.64, 45.65], [5.68, 3.84, 42.4], [5.06, 5.65, 40.77], [5.69, 3.85, 39.1]], "relaxed_positions_A": [[0.01, 0.0, 7.0], [2.2, 1.27, 8.71], [0.0, 2.54, 10.77], [0.0, 0.0, 12.81], [2.2, 1.27, 14.53], [0.0, 2.54, 17.54], [2.2, 3.8, 19.26], [2.2, 1.27, 21.3], [0.0, 2.54, 23.33], [2.2, 3.8, 25.05], [2.2, 1.27, 28.07], [0.0, 2.54, 29.78], [4.38, 7.61, 31.84], [2.2, 1.27, 33.88], [0.01, 2.56, 35.58], [-2.19, 3.81, 7.0], [0.01, 5.08, 8.71], [-2.19, 6.34, 10.77], [-2.2, 3.8, 12.81], [0.0, 5.07, 14.53], [-2.2, 6.34, 17.54], [0.0, 7.61, 19.26], [0.0, 5.07, 21.3], [-2.2, 6.34, 23.33], [0.0, 7.61, 25.05], [0.0, 5.07, 28.07], [-2.2, 6.34, 29.78], [6.57, 3.81, 31.83], [-0.0, 5.07, 33.84], [-2.19, 6.32, 35.57], [4.4, 0.0, 7.0], [6.6, 1.27, 8.71], [4.4, 2.54, 10.77], [4.39, 0.0, 12.81], [6.59, 1.27, 14.53], [4.39, 2.54, 17.54], [6.59, 3.8, 19.26], [6.59, 1.27, 21.3], [4.39, 2.54, 23.33], [6.59, 3.8, 25.05], [6.59, 1.27, 28.07], [4.39, 2.54, 29.78], [4.39, 0.01, 31.83], [6.58, 1.28, 33.88], [4.38, 2.54, 35.6], [2.2, 3.81, 7.0], [4.4, 5.08, 8.71], [2.2, 6.34, 10.77], [2.2, 3.8, 12.81], [4.39, 5.07, 14.53], [2.2, 6.34, 17.54], [4.39, 7.61, 19.26], [4.39, 5.07, 21.3], [2.2, 6.34, 23.33], [4.39, 7.61, 25.05], [4.39, 5.07, 28.07], [2.2, 6.34, 29.78], [2.19, 3.8, 31.83], [4.38, 5.07, 33.88], [2.16, 6.35, 35.58], [4.44, 2.39, 62.09], [5.07, 0.58, 60.44], [4.44, 2.39, 58.79], [5.07, 0.58, 55.5], [4.44, 2.4, 53.85], [5.07, 0.58, 52.19], [4.43, 2.39, 48.94], [5.06, 0.58, 47.28], [4.43, 2.39, 45.62], [5.05, 0.58, 42.41], [4.43, 2.39, 40.75], [5.06, 0.58, 39.1], [1.93, 4.57, 62.09], [2.56, 2.76, 60.44], [1.93, 4.57, 58.79], [2.56, 2.76, 55.5], [1.93, 4.57, 53.85], [2.56, 2.76, 52.19], [1.92, 4.57, 48.94], [2.55, 2.76, 47.28], [1.92, 4.57, 45.62], [2.55, 2.76, 42.41], [1.92, 4.56, 40.75], [2.54, 2.75, 39.1], [1.31, 1.31, 62.09], [-2.46, 7.1, 60.44], [1.3, 1.31, 58.79], [-2.46, 7.1, 55.5], [1.3, 1.31, 53.85], [-2.46, 7.11, 52.19], [1.29, 1.31, 48.94], [-2.47, 7.1, 47.28], [1.29, 1.31, 45.62], [-2.47, 7.1, 42.42], [1.29, 1.31, 40.77], [-2.48, 7.11, 39.12], [-0.58, 6.74, 62.09], [0.05, 4.93, 60.44], [-0.58, 6.74, 58.79], [0.05, 4.93, 55.5], [-0.58, 6.74, 53.85], [0.05, 4.93, 52.19], [-0.59, 6.74, 48.94], [0.04, 4.93, 47.28], [-0.59, 6.74, 45.62], [0.03, 4.93, 42.41], [-0.59, 6.74, 40.76], [0.03, 4.93, 39.1], [-1.2, 3.48, 62.09], [-0.58, 1.67, 60.44], [-1.21, 3.48, 58.79], [-0.58, 1.67, 55.5], [-1.21, 3.48, 53.85], [-0.58, 1.67, 52.19], [-1.22, 3.48, 48.94], [-0.59, 1.67, 47.28], [-1.22, 3.48, 45.62], [-0.6, 1.67, 42.42], [-1.22, 3.48, 40.75], [-0.6, 1.66, 39.12], [6.95, 0.22, 62.09], [3.19, 6.02, 60.44], [6.95, 0.22, 58.79], [3.19, 6.02, 55.5], [6.95, 0.22, 53.85], [3.19, 6.02, 52.19], [6.94, 0.22, 48.94], [3.17, 6.02, 47.28], [6.94, 0.22, 45.62], [3.17, 6.01, 42.42], [6.93, 0.21, 40.76], [3.18, 6.01, 39.12], [5.07, 5.66, 62.09], [5.7, 3.84, 60.44], [5.07, 5.65, 58.79], [5.7, 3.84, 55.5], [5.07, 5.66, 53.85], [5.7, 3.84, 52.19], [5.06, 5.65, 48.94], [5.68, 3.84, 47.28], [5.06, 5.65, 45.62], [5.68, 3.83, 42.41], [5.06, 5.65, 40.77], [5.69, 3.85, 39.1]], "largest_force_eV_per_A": 0.018}, "notes_on_the_results": {"warnings": ["Spin–orbit coupling may close or invert Bi₂Te₃'s gap, so its edges may be out by a few tenths of an eV.", "The comparison with measurements had no search of the whole zone, and took every spin–orbit shift from r²SCAN, so it doesn't test how the edges of Bi₂Te₃ are found here."]}, "run_times": ["structure search with the learned potential PET-MAD and D3 (144 atoms): 173 s on 16 vCPUs (AMD EPYC).", "r²SCAN+rVV10 potentials and edges of a bulk crystal in our DFT code, 2 runs (5 to 6 atoms): 5 to 7 s each on 16 vCPUs (AMD EPYC).", "HSE06 band edges of a bulk crystal in our DFT code, 2 runs (5 to 6 atoms): 9 to 10 s each on 16 vCPUs (AMD EPYC).", "r²SCAN+rVV10 relaxation of a slab in our DFT code, 3 runs (60 to 144 atoms): 41 to 170 s each on 16 vCPUs (AMD EPYC, Intel Xeon).", "r²SCAN+rVV10 single point of a slab in our DFT code (144 atoms): 620 s on 60 vCPUs (Intel Xeon).", "r²SCAN+rVV10 single point of a slab in our DFT code, 2 runs (60 to 84 atoms): 53 to 99 s each on 16 vCPUs (AMD EPYC, Intel Xeon).", "HSE06 band edges of Bi₂Te₃, at listed points and over the zone, in our DFT code (5 atoms): 14 s on 16 vCPUs (AMD EPYC).", "HSE06 band edges of Bi₂Te₃ over the zone, without and with spin–orbit coupling, each started from r²SCAN, in our DFT code (5 atoms): 174 s on 16 vCPUs (Intel Xeon).", "HSE06 band edges of MoSe₂, at listed points and over the zone, in our DFT code (6 atoms): 13 s on 16 vCPUs (AMD EPYC)."]}